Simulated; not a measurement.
{"material": "Pm-3m CsCl(110) on P6₃/mmc MoS₂(0001)", "family": "junctions of semiconductors and insulators", "design": {"substrate": "MoS2", "film": "CsCl", "fit": 1}, "method": "One abrupt interface between two stoichiometric slabs in vacuum, at 0 K, with the film strained to the substrate. Indices are on the axes of each space group's standard setting. Each crystal was relaxed beforehand in r²SCAN+rVV10 in VASP. The learned potential PET-MAD ranked its faces and endings, and with D3 chose the arrangement, and but for magnetic metals and some other magnets set the film's thinning and inner displacements and each slab's far face, which DFT holds as they are. r²SCAN+rVV10 in our DFT code (PAW, 480 eV, dipole correction) relaxed up to 6 Å on each side of the interface, and the same atoms of each slab alone, for up to three pairs of endings. The values are those of the pair with the highest work of separation less the cost of its two cuts, which is the potential's less what the bare slabs gain in DFT. Band edges are those of the unstrained bulk crystals in HSE06, plus any spin–orbit shift from r²SCAN in VASP, lined up by the atoms' potentials in each slab's middle, and followed to the interface along any field there.", "check_against_measurements": {"summary": "The valence offsets were compared with published measurements on 103 pairs, whatever face was measured, and the conduction offsets on 40, many of them derived from measured gaps. They were 0.91 and 0.93 eV off (root mean square). Half of the valence offsets were within 0.38 eV, but 19 missed by over 1 eV, and the worst by 3.9 eV. Sorted afterwards, those with a face that is said to be made neutral by a partly filled plane, or with a warning of a field, did no better than predicting no change, and those with a gap of over 6 eV were about 1.2 eV off. The work and the dipole are unchecked. About a fifth of the library was added after this comparison: most of its magnets, ordered alloys and semimetals, every crystal of over 24 atoms, and those with Pr, Nd or a noble gas.", "properties": {"valence offset": {"bar": "missed, with a mean error in a change of 0.92 eV, against a bar of 0.35 and 1.76 for predicting no change", "least_change_taken_as_resolved": "0.95 eV"}, "conduction offset": {"bar": "missed, with a mean error in a change of 0.70 eV, against a bar of 0.35 and 1.42 for predicting no change", "least_change_taken_as_resolved": "0.95 eV"}}}, "warnings": ["Nothing tests how far the two crystals would react in time, or whether this interface could be grown. Other faces, endings or oxygen contents can give very different values."], "substrate": {"formula": "MoS2", "space_group": "P6_3/mmc", "lattice_lengths_A": [3.175, 3.175, 12.402], "face": "(0001)", "cells_in_the_ending": 1, "outer_planes_before_relaxing": "S, Mo at 1.6 Å", "on_the_relaxed_bare_face": "each element's outermost atom lies at a depth of 0.0 Å for S and 1.6 Å for Mo", "hse06_gap_eV": 1.45, "r2scan_rvv10_gap_without_spin_orbit_coupling_eV": 1.01, "spin_orbit_coupling_included": true, "bare_ionisation_energy_eV": 5.73, "bare_electron_affinity_eV": 4.29}, "film": {"formula": "CsCl", "space_group": "Pm-3m", "lattice_lengths_A": [4.092, 4.092, 4.092], "face": "(110)", "cells_in_the_ending": 1, "outer_planes_before_relaxing": "CsCl, CsCl at 2.9 Å", "on_the_relaxed_bare_face": "each element's outermost atom lies at a depth of 0.0 Å for Cs and 0.0 Å for Cl", "note": "The lattice lengths are the unstrained crystal's, and the bare levels the strained film's.", "hse06_gap_eV": 6.59, "r2scan_rvv10_gap_without_spin_orbit_coupling_eV": 5.82, "spin_orbit_coupling_included": true, "bare_ionisation_energy_eV": 6.47, "bare_electron_affinity_eV": -0.12}, "fit": "3 cells of CsCl(110) on 8 of MoS₂(0001), with [1-10] along [1-100], in 69.8 Å² and 138 atoms; the film is strained by +3.4% and −5.0% in the plane and +1.3% along its normal", "values": {"valence_offset_eV": -1.08, "conduction_offset_eV": 4.06, "work_of_separation_J_per_m2": 0.27, "shortest_distance_across_A": 3.62, "interface_dipole_eV": -0.34, "alignment": "straddling (type I), with the lower conduction edge in MoS₂ and the higher valence edge in MoS₂"}, "standard_errors": {}, "definitions": {"valence_offset_eV": "The film's valence edge less the substrate's.", "conduction_offset_eV": "The film's conduction edge less the substrate's.", "work_of_separation_J_per_m2": "The energy to part the interface into two relaxed slabs, with the film still strained.", "shortest_distance_across_A": "The shortest distance between an atom of the substrate and one of the film.", "interface_dipole_eV": "How far joining raises the film's levels against the substrate's, from where a common vacuum level puts them."}, "search": ["the learned potential PET-MAD, with D3's dispersion, relaxed 32 placings, and has a work of separation of 0.31 J/m² for this one", "MoS₂ ends, before relaxing and in one cell of its face, in S, Mo at 1.6 Å", "CsCl ends, before relaxing and in one cell of its face, in CsCl, CsCl at 2.9 Å"], "other_endings": [], "bonding": "shortest distance across 3.62 Å (Cl–S, the film's atom first); contacts within 1.17 times their covalent radii and 0.7 Å of both atoms' shortest: Cs–S 11.5 per nm² at 3.63–4.06 Å", "structure": {"cell_A": [[0.0, 5.499, 0.0], [-12.699, 0.0, 0.0], [0.0, 0.0, 56.0]], "symbols": "S Mo S S Mo S S Mo S S Mo S S Mo S S Mo S S Mo S S Mo S S Mo S S Mo S S Mo S S Mo S S Mo S S Mo S S Mo S S Mo S S Mo S S Mo S S Mo S S Mo S S Mo S S Mo S S Mo S S Mo S S Mo S S Mo S S Mo S S Mo S S Mo S S Mo S S Mo S S Mo S Cs Cl Cs Cl Cs Cl Cs Cl Cs Cl Cs Cl Cs Cl Cs Cl Cs Cl Cs Cl Cs Cl Cs Cl Cs Cl Cs Cl Cs Cl Cs Cl Cs Cl Cs Cl Cs Cl Cs Cl Cs Cl", "substrate_atoms": 96, "positions_from_the_learned_potential_A": [[-7.94, 0.92, 6.68], [-9.53, 1.83, 8.24], [-7.94, 0.92, 9.8], [-9.52, 1.83, 12.84], [-7.94, 0.92, 14.4], [-9.52, 1.83, 15.96], [-7.94, 0.92, 19.05], [-9.52, 1.83, 20.6], [-7.94, 0.92, 22.16], [-9.52, 1.83, 25.18], [-7.94, 0.92, 26.74], [-9.52, 1.84, 28.29], [-9.53, 3.67, 6.68], [-11.11, 4.58, 8.24], [-9.53, 3.67, 9.8], [-11.11, 4.58, 12.84], [-9.52, 3.67, 14.4], [-11.11, 4.58, 15.96], [-9.52, 3.67, 19.05], [-11.11, 4.58, 20.6], [-9.52, 3.67, 22.16], [-11.11, 4.58, 25.18], [-9.52, 3.66, 26.74], [-11.11, 4.58, 28.29], [-4.76, 0.92, 6.68], [-6.35, 1.83, 8.24], [-4.76, 0.92, 9.8], [-6.35, 1.83, 12.84], [-4.76, 0.92, 14.4], [-6.35, 1.83, 15.96], [-4.76, 0.92, 19.05], [-6.35, 1.83, 20.6], [-4.76, 0.92, 22.16], [-6.35, 1.83, 25.19], [-4.76, 0.91, 26.75], [-6.35, 1.83, 28.29], [-6.35, 3.67, 6.68], [-7.94, 4.58, 8.24], [-6.35, 3.67, 9.8], [-7.94, 4.58, 12.84], [-6.35, 3.67, 14.4], [-7.94, 4.58, 15.96], [-6.35, 3.67, 19.05], [-7.94, 4.58, 20.6], [-6.35, 3.67, 22.16], [-7.93, 4.58, 25.19], [-6.35, 3.66, 26.74], [-7.93, 4.58, 28.29], [-1.59, 0.92, 6.68], [-3.18, 1.83, 8.24], [-1.59, 0.92, 9.8], [-3.17, 1.83, 12.84], [-1.59, 0.92, 14.4], [-3.17, 1.83, 15.96], [-1.59, 0.92, 19.05], [-3.17, 1.83, 20.6], [-1.59, 0.92, 22.16], [-3.17, 1.82, 25.19], [-1.58, 0.9, 26.75], [-3.17, 1.82, 28.29], [-3.18, 3.67, 6.68], [-4.76, 4.58, 8.24], [-3.18, 3.67, 9.8], [-4.76, 4.58, 12.84], [-3.17, 3.67, 14.4], [-4.76, 4.58, 15.96], [-3.17, 3.67, 19.05], [-4.76, 4.58, 20.6], [-3.17, 3.67, 22.16], [-4.76, 4.58, 25.19], [-3.17, 3.66, 26.74], [-4.76, 4.57, 28.29], [-11.11, 0.92, 6.68], [-0.0, 1.83, 8.24], [-11.11, 0.92, 9.8], [-0.0, 1.83, 12.84], [-11.11, 0.92, 14.4], [-0.0, 1.83, 15.96], [-11.11, 0.92, 19.05], [-0.0, 1.83, 20.6], [-11.11, 0.92, 22.16], [-12.7, 1.83, 25.19], [-11.11, 0.92, 26.74], [-12.7, 1.83, 28.29], [-0.0, 3.67, 6.68], [-1.59, 4.58, 8.24], [-0.0, 3.67, 9.8], [-1.59, 4.58, 12.84], [-0.0, 3.67, 14.4], [-1.59, 4.58, 15.96], [-0.0, 3.67, 19.05], [-1.59, 4.58, 20.6], [-0.0, 3.67, 22.16], [-1.58, 4.58, 25.18], [-12.7, 3.66, 26.74], [-1.58, 4.57, 28.29], [-11.85, 3.16, 49.32], [-1.27, 0.4, 49.31], [-11.84, 0.42, 46.39], [-1.28, 3.16, 46.39], [-11.85, 3.16, 43.45], [-1.27, 0.41, 43.45], [-11.85, 0.41, 40.52], [-1.27, 3.16, 40.52], [-11.85, 3.16, 37.59], [-1.27, 0.41, 37.59], [-11.86, 0.41, 34.59], [-1.28, 3.16, 34.71], [-11.84, 3.16, 31.67], [-1.27, 0.43, 31.78], [-3.39, 3.16, 49.32], [-5.5, 0.4, 49.31], [-3.38, 0.42, 46.39], [-5.51, 3.16, 46.39], [-3.39, 3.16, 43.45], [-5.51, 0.41, 43.45], [-3.39, 0.41, 40.52], [-5.51, 3.16, 40.52], [-3.39, 3.16, 37.59], [-5.51, 0.41, 37.59], [-3.4, 0.41, 34.58], [-5.5, 3.16, 34.7], [-3.39, 3.19, 31.69], [-5.51, 0.41, 31.77], [-7.62, 3.16, 49.32], [-9.74, 0.4, 49.31], [-7.61, 0.42, 46.39], [-9.75, 3.16, 46.39], [-7.62, 3.16, 43.45], [-9.74, 0.41, 43.45], [-7.62, 0.41, 40.52], [-9.74, 3.16, 40.52], [-7.62, 3.16, 37.59], [-9.74, 0.41, 37.59], [-7.62, 0.4, 34.59], [-9.74, 3.15, 34.71], [-7.63, 3.14, 31.67], [-9.73, 0.4, 31.8]], "relaxed_positions_A": [[-7.94, 0.92, 6.68], [-9.53, 1.83, 8.24], [-7.94, 0.92, 9.8], [-9.52, 1.83, 12.84], [-7.94, 0.92, 14.4], [-9.52, 1.83, 15.96], [-7.94, 0.92, 19.05], [-9.52, 1.83, 20.6], [-7.94, 0.92, 22.16], [-9.52, 1.83, 25.24], [-7.94, 0.91, 26.8], [-9.52, 1.83, 28.36], [-9.53, 3.67, 6.68], [-11.11, 4.58, 8.24], [-9.53, 3.67, 9.8], [-11.11, 4.58, 12.84], [-9.52, 3.67, 14.4], [-11.11, 4.58, 15.96], [-9.52, 3.67, 19.05], [-11.11, 4.58, 20.6], [-9.52, 3.67, 22.16], [-11.11, 4.58, 25.24], [-9.52, 3.66, 26.79], [-11.11, 4.57, 28.35], [-4.76, 0.92, 6.68], [-6.35, 1.83, 8.24], [-4.76, 0.92, 9.8], [-6.35, 1.83, 12.84], [-4.76, 0.92, 14.4], [-6.35, 1.83, 15.96], [-4.76, 0.92, 19.05], [-6.35, 1.83, 20.6], [-4.76, 0.92, 22.16], [-6.35, 1.82, 25.24], [-4.76, 0.9, 26.8], [-6.35, 1.83, 28.36], [-6.35, 3.67, 6.68], [-7.94, 4.58, 8.24], [-6.35, 3.67, 9.8], [-7.94, 4.58, 12.84], [-6.35, 3.67, 14.4], [-7.94, 4.58, 15.96], [-6.35, 3.67, 19.05], [-7.94, 4.58, 20.6], [-6.35, 3.67, 22.16], [-7.94, 4.58, 25.24], [-6.35, 3.66, 26.79], [-7.94, 4.58, 28.35], [-1.59, 0.92, 6.68], [-3.18, 1.83, 8.24], [-1.59, 0.92, 9.8], [-3.17, 1.83, 12.84], [-1.59, 0.92, 14.4], [-3.17, 1.83, 15.96], [-1.59, 0.92, 19.05], [-3.17, 1.83, 20.6], [-1.59, 0.92, 22.16], [-3.17, 1.82, 25.25], [-1.59, 0.9, 26.8], [-3.17, 1.81, 28.35], [-3.18, 3.67, 6.68], [-4.76, 4.58, 8.24], [-3.18, 3.67, 9.8], [-4.76, 4.58, 12.84], [-3.17, 3.67, 14.4], [-4.76, 4.58, 15.96], [-3.17, 3.67, 19.05], [-4.76, 4.58, 20.6], [-3.17, 3.67, 22.16], [-4.76, 4.57, 25.24], [-3.17, 3.65, 26.79], [-4.76, 4.57, 28.35], [-11.11, 0.92, 6.68], [-0.0, 1.83, 8.24], [-11.11, 0.92, 9.8], [0.0, 1.83, 12.84], [-11.11, 0.92, 14.4], [0.0, 1.83, 15.96], [-11.11, 0.92, 19.05], [0.0, 1.83, 20.6], [-11.11, 0.92, 22.16], [-12.7, 1.82, 25.25], [-11.11, 0.91, 26.8], [-12.7, 1.82, 28.35], [-0.0, 3.67, 6.68], [-1.59, 4.58, 8.24], [-0.0, 3.67, 9.8], [-1.59, 4.58, 12.84], [0.0, 3.67, 14.4], [-1.59, 4.58, 15.96], [0.0, 3.67, 19.05], [-1.59, 4.58, 20.6], [0.0, 3.67, 22.16], [-1.59, 4.57, 25.24], [-12.7, 3.65, 26.8], [-1.59, 4.56, 28.36], [-11.86, 3.17, 49.24], [-1.28, 0.41, 49.23], [-11.85, 0.43, 46.31], [-1.28, 3.16, 46.31], [-11.86, 3.17, 43.37], [-1.28, 0.42, 43.37], [-11.86, 0.42, 40.44], [-1.28, 3.17, 40.44], [-11.86, 3.17, 37.51], [-1.28, 0.42, 37.51], [-11.86, 0.42, 34.58], [-1.28, 3.17, 34.59], [-11.86, 3.17, 31.7], [-1.28, 0.45, 31.69], [-3.39, 3.17, 49.24], [-5.51, 0.41, 49.23], [-3.38, 0.43, 46.31], [-5.52, 3.16, 46.31], [-3.39, 3.17, 43.37], [-5.51, 0.42, 43.37], [-3.39, 0.42, 40.44], [-5.51, 3.17, 40.44], [-3.39, 3.17, 37.51], [-5.51, 0.42, 37.51], [-3.39, 0.43, 34.58], [-5.51, 3.17, 34.59], [-3.39, 3.2, 31.7], [-5.51, 0.42, 31.68], [-7.62, 3.17, 49.24], [-9.74, 0.41, 49.23], [-7.61, 0.43, 46.31], [-9.75, 3.16, 46.31], [-7.63, 3.17, 43.37], [-9.74, 0.42, 43.37], [-7.63, 0.42, 40.44], [-9.74, 3.17, 40.44], [-7.63, 3.17, 37.51], [-9.74, 0.42, 37.51], [-7.63, 0.41, 34.58], [-9.74, 3.16, 34.59], [-7.63, 3.14, 31.7], [-9.74, 0.39, 31.67]], "largest_force_eV_per_A": 0.021}, "run_times": ["structure search with the learned potential PET-MAD and D3 (138 atoms): 174 s on 16 vCPUs (AMD EPYC).", "r²SCAN+rVV10 potentials and edges of a bulk crystal in our DFT code, 2 runs (2 to 6 atoms): 5 s each on 16 vCPUs (AMD EPYC, Intel Xeon).", "HSE06 band edges of a bulk crystal in our DFT code, 2 runs (2 to 6 atoms): 5 to 6 s each on 16 vCPUs (AMD EPYC).", "r²SCAN+rVV10 relaxation of a slab in our DFT code, 3 runs (42 to 138 atoms): 59 to 414 s each on 16 vCPUs (AMD EPYC, Intel Xeon).", "r²SCAN+rVV10 single point of a slab in our DFT code, 3 runs (42 to 138 atoms): 17 to 311 s each on 16 vCPUs (AMD EPYC, Intel Xeon)."]}